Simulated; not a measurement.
{"series": "Thermal ALD from TiBr4 and Al(N(CH3)2)3 and then H2", "what_changes": "the film or its face", "about": "These values are gathered from the members' own records, and the series may have further members that aren't given here. A pair of members is compared in the methods that have both. The methods disagree on it if two put it in opposite orders, each by more than any stated margin, and it's otherwise too close to tell if one is within that margin. Signs are counted likewise. A percentage is null where the mean size is within the margin. Agreement between methods doesn't show that they're right.", "quantities": [{"quantity": "the width of the film's window of self-limited growth up to 400 °C, in K (25 for each temperature in it)", "methods_and_checks": ["Our own mean-field simulations of thermal ALD on one face of the film, every 25 °C from 50 to 650 °C, with rate constants from plane-wave DFT: rev-vdW-DF2's structures and vibrations, and each functional's single points. Doses are 10 Pa of the precursor for 2 s and 100 Pa of each co-reactant for 10 s. optB88-vdW is close kin to rev-vdW-DF2, and RPBE has no dispersion, which can give a molecule a false barrier to landing. The model has only the film's own surface and buries free carbon only where a quantity says so, so it can miss the decomposition that ends a real window. It assumes that by-products never return, so that an uphill cycle can run, that a dose of Si or B limits itself, and that just one layer of a compound film can react in a cycle, and mixes freely. It also assumes that H and a co-reactant's own species don't crowd the precursor's, though in DFT's layers they do. Many windows rest on that, so a note gives rev-vdW-DF2's value with shared crowding where it differs. Each cycle has its own list of steps, whose choice can change a carbon-bearing precursor's growth hundreds of times, and decide whether there is any. A full layer can jam, since a step's products need their whole size in it, which can give a false lack of growth. Growth can be very sensitive to those sizes: making one residue 7% smaller cut one cycle's a hundredfold, and giving fragments that differ only in H their own sizes, in place of one, moved some onsets by over 200 K, in several functionals alike. Growth counts as the film's where it's near its composition, the precursor doesn't go on depositing with its residues, and no one foreign solid stays favoured, with over one atom a nm² of its foreign elements on the face, through all the doses (in unlimited growth, the precursor's) of the last cycle, or of most of the last ones where they swing. One usually is after some dose, so a real film may be impure. Growth doesn't count as self-limited where a longer dose of the precursor, or of a co-reactant with Al or Zn, was found to raise the deposit steeply, to several layers. All four functionals put every checked deposition from a halide, a carbonyl or RuO4 too far uphill, by about half of its enthalpy's mean size, so a lack of growth, or etching, may be false even where they agree. This model missed our pass mark against published processes (70% of each outcome right, and temperatures within 50 K, better than guessing their median and 75% in order). So did an earlier version, whose cases guided its changes. It ran at its own doses, on flat faces, and is fitted to no case, but wasn't built blind to any. Growth counted, self-limited or not, at any temperature that the paper tried, unless one foreign solid stayed favoured. The figures are rev-vdW-DF2's. Its new cases are too few for a pass. Of 6 processes that grew the metal, it grew it in 3, but all of those are just old cases with one more dose. In 6 that grew an oxide or a nitride, it grew no metal, but nothing else either. For 7 precursors, its temperatures of decomposition were a mean 219 K from the published ones (42% of the absolute temperature; +162 K with its sign), or 120 K (23%; +40 K) if their carbon can become graphite, against 85 K for guessing their median. Many of the published ones are only upper bounds, and one is disputed. On the old cases, which are no test of the changes, it grew the metal in 19 of the 24 that did (RPBE in 4, and rev-vdW-DF2 in 2 if every adsorbate crowds every other), and wrongly in 3 of the 11 that didn't. It was off by 78 K (16%; +58 K) in 18 lowest reported temperatures of growth, against 47 K for guessing, and by 267 K (50%; +255 K) in 8 of decomposition, or 126 K (24%; +37 K) with graphite, against 86 K. Temperatures outside 50 to 650 °C count as those ends, and without graphite 9 of the 15 precursors didn't decompose below 650 °C. Most of the processes that grew the metal burn the ligands of Ru, Rh or Ir, and none confirms the model's growth from a chloride, or of a silicide or an aluminide. The model also missed our pass mark on published processes for Co, Cu, Ni, Pt, W and four nitrides, with no silicide or aluminide among them. They were listed beforehand, but the model was then changed after runs on closely related cycles, and a few weren't calculated. In rev-vdW-DF2 it grew the metal in 13 of 15 that did (7 if every adsorbate crowds every other, and 4 in RPBE), though two of those were only a Cu precursor's own decomposition. The count stayed at 13 until more of nitrogen's steps were added, which made it 14, but that came after these results had been seen, so the gain is no test. It grew the metal in just 2 of 12 more that had been set aside as poorer tests. It grew a conducting nitride in 2 of 10 that did, and only from 450 °C. Of 28 that gave an oxide, another nitride or nothing, it wrongly grew the conductor in 11 (4 with that crowding), and nothing in 14. With O₂ or O₃ as the only co-reactant, all 12 processes of Co, Cu, Ni and W really gave oxides, but it gave the metal in 7. It was off by a mean 122 K (23% of the absolute temperature; +89 K with its sign) in 11 lowest reported temperatures of growth, most of all on the nitrides, against 79 K for guessing their median. In 11 temperatures of decomposition, many only bounds and none on Cu or Ni, it was off by 264 K (51%; +264 K), or 135 K (26%; +84 K) with graphite, against 66 K. Those figures count as 650 °C the 2 that didn't grow below that, and the 7 that didn't decompose (1 with graphite)."], "members": [{"member": "Al₃Ti(110)", "note": "TiBr3 leaves as fast as its vapour pressure in the model allows at 200 to 250 °C in r²SCAN+rVV10; 200 to 250 °C in optB88-vdW. That rate is an upper bound, and the pressure can be several powers of ten off, so any etching, onset or end of growth there is unsure. In rev-vdW-DF2 at 375 to 400 °C a dose converts or removes nearly all of the main solid in the one layer within reach, so with a deeper reach it might go on. Near or below the simulated amounts of C* and N*, DFT's layers rebuild the face or react, so their saturation is unsure, and a real face may go on reacting.", "rev-vdW-DF2": 0.0, "r²SCAN+rVV10": 0.0, "optB88-vdW": 0.0, "RPBE": 0.0}, {"member": "γ-TiAl(110)", "note": "TiBr3 leaves as fast as its vapour pressure in the model allows at 200 °C in r²SCAN+rVV10; 200 to 225 °C in optB88-vdW. That rate is an upper bound, and the pressure can be several powers of ten off, so any etching, onset or end of growth there is unsure. At 350 to 375 °C in r²SCAN+rVV10 the cycles don't settle, but swing, and their mean is given. Such swings need the model's uniform layer, and may not be real. In rev-vdW-DF2 at 400 °C a dose converts or removes nearly all of the main solid in the one layer within reach, so with a deeper reach it might go on. Near or below the simulated amounts of C* and N*, DFT's layers rebuild the face or react, so their saturation is unsure, and a real face may go on reacting.", "rev-vdW-DF2": 0.0, "r²SCAN+rVV10": 0.0, "optB88-vdW": 0.0, "RPBE": 0.0}], "agreement": {"margin": 25.0, "all methods but RPBE": {"on_each_member's_sign": {"agree": 0, "disagree": 0, "too_close_to_tell": 2}, "on_each_pair's_order": {"agree": 0, "disagree": 0, "too_close_to_tell": 1}}, "all methods": {"on_each_member's_sign": {"agree": 0, "disagree": 0, "too_close_to_tell": 2}, "on_each_pair's_order": {"agree": 0, "disagree": 0, "too_close_to_tell": 1}}, "r²SCAN+rVV10 against rev-vdW-DF2": {"on_each_member's_sign": {"agree": 0, "disagree": 0, "too_close_to_tell": 2}, "on_each_pair's_order": {"agree": 0, "disagree": 0, "too_close_to_tell": 1}, "mean_difference": 0.0, "mean_absolute_difference_as_percent_of_the_mean_size": null, "mean_absolute_difference_in_changes_between_members_as_percent_of_their_mean_size": null}, "optB88-vdW against rev-vdW-DF2": {"on_each_member's_sign": {"agree": 0, "disagree": 0, "too_close_to_tell": 2}, "on_each_pair's_order": {"agree": 0, "disagree": 0, "too_close_to_tell": 1}, "mean_difference": 0.0, "mean_absolute_difference_as_percent_of_the_mean_size": null, "mean_absolute_difference_in_changes_between_members_as_percent_of_their_mean_size": null}, "RPBE against rev-vdW-DF2": {"on_each_member's_sign": {"agree": 0, "disagree": 0, "too_close_to_tell": 2}, "on_each_pair's_order": {"agree": 0, "disagree": 0, "too_close_to_tell": 1}, "mean_difference": 0.0, "mean_absolute_difference_as_percent_of_the_mean_size": null, "mean_absolute_difference_in_changes_between_members_as_percent_of_their_mean_size": null}}}]}